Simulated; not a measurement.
{"material": "P4/nmm AgLaOS(001) on I-42d MgSiAs₂(001)", "family": "junctions of semiconductors and insulators", "design": {"substrate": "MgSiAs2", "film": "AgLaOS", "fit": 1}, "method": "One abrupt interface between two stoichiometric slabs in vacuum, at 0 K, with the film strained to the substrate. Indices are on the axes of each space group's standard setting. Each crystal was relaxed beforehand in r²SCAN+rVV10 in VASP. The learned potential PET-MAD ranked its faces and endings, and with D3 chose the arrangement, and but for magnetic metals and some other magnets set the film's thinning and inner displacements and each slab's far face, which DFT holds as they are. r²SCAN+rVV10 in our DFT code (PAW, 480 eV, dipole correction) relaxed up to 6 Å on each side of the interface, and the same atoms of each slab alone, for up to three pairs of endings. The values are those of the pair with the highest work of separation less the cost of its two cuts, which is the potential's less what the bare slabs gain in DFT. Band edges are those of the unstrained bulk crystals in HSE06, plus any spin–orbit shift from r²SCAN in VASP, lined up by the atoms' potentials in each slab's middle, and followed to the interface along any field there.", "check_against_measurements": {"summary": "The valence offsets were compared with published measurements on 103 pairs, whatever face was measured, and the conduction offsets on 40, many of them derived from measured gaps. They were 0.91 and 0.93 eV off (root mean square). Half of the valence offsets were within 0.38 eV, but 19 missed by over 1 eV, and the worst by 3.9 eV. Sorted afterwards, those with a face that is said to be made neutral by a partly filled plane, or with a warning of a field, did no better than predicting no change, and those with a gap of over 6 eV were about 1.2 eV off. The work and the dipole are unchecked. About a fifth of the library was added after this comparison: most of its magnets, ordered alloys and semimetals, every crystal of over 24 atoms, and those with Pr, Nd or a noble gas.", "properties": {"valence offset": {"bar": "missed, with a mean error in a change of 0.92 eV, against a bar of 0.35 and 1.76 for predicting no change", "least_change_taken_as_resolved": "0.95 eV"}, "conduction offset": {"bar": "missed, with a mean error in a change of 0.70 eV, against a bar of 0.35 and 1.42 for predicting no change", "least_change_taken_as_resolved": "0.95 eV"}}}, "known_limit": "Our DFT code often warns that a k-mesh, which is shifted off Γ, lacks the crystal's symmetry. For 107 bulk crystals with that warning, the HSE06 gaps were within 0.1 eV of VASP's. Its effect on the slabs is untested.", "warnings": ["Nothing tests how far the two crystals would react in time, or whether this interface could be grown. Other faces, endings or oxygen contents can give very different values."], "caution": "Some of these results are doubtful; see the notes after them.", "substrate": {"formula": "MgSiAs2", "space_group": "I-42d", "lattice_lengths_A": [5.901, 5.901, 10.67], "face": "(001)", "cells_in_the_ending": 1, "outer_planes_before_relaxing": "As, MgSi at 1.3 Å, As₂ at 2.7 Å (the cut goes through a plane of As₂, and leaves it partly filled, with As)", "on_the_relaxed_bare_face": "each element's outermost atom lies at a depth of 0.0 Å for As, 1.3 Å for Mg and 1.6 Å for Si", "hse06_gap_eV": 1.76, "r2scan_rvv10_gap_without_spin_orbit_coupling_eV": 1.47, "spin_orbit_coupling_included": true, "bare_ionisation_energy_eV": 5.82, "bare_electron_affinity_eV": 4.07}, "film": {"formula": "AgLaOS", "space_group": "P4/nmm", "lattice_lengths_A": [4.052, 4.052, 9.009], "face": "(001)", "cells_in_the_ending": 1, "outer_planes_before_relaxing": "Ag, S at 1.7 Å (the cut goes through a plane of Ag₂, and leaves it partly filled, with Ag)", "on_the_relaxed_bare_face": "each element's outermost atom lies at a depth of 0.0 Å for Ag, 0.7 Å for S, 2.5 Å for La and 3.7 Å for O", "note": "The lattice lengths are the unstrained crystal's, and the bare levels the strained film's.", "hse06_gap_eV": 2.39, "r2scan_rvv10_gap_without_spin_orbit_coupling_eV": 1.77, "spin_orbit_coupling_included": true, "bare_ionisation_energy_eV": 6.03, "bare_electron_affinity_eV": 3.64}, "fit": "2 cells of AgLaOS(001) on 1 of MgSiAs₂(001), with [1-10] along [100], in 34.8 Å² and 68 atoms; the film is strained by +3.0% and +3.0% in the plane and −3.5% along its normal", "values": {"valence_offset_eV": -0.51, "conduction_offset_eV": 0.12, "work_of_separation_J_per_m2": 1.49, "shortest_distance_across_A": 2.22, "interface_dipole_eV": -0.31, "alignment": "between types I and II, as the two conduction edges are nearly level"}, "standard_errors": {}, "definitions": {"valence_offset_eV": "The film's valence edge less the substrate's.", "conduction_offset_eV": "The film's conduction edge less the substrate's.", "work_of_separation_J_per_m2": "The energy to part the interface into two relaxed slabs, with the film still strained.", "shortest_distance_across_A": "The shortest distance between an atom of the substrate and one of the film.", "interface_dipole_eV": "How far joining raises the film's levels against the substrate's, from where a common vacuum level puts them."}, "search": ["the learned potential PET-MAD, with D3's dispersion, relaxed 32 placings, and has a work of separation of 1.43 J/m² for this one", "MgSiAs₂ ends, before relaxing and in one cell of its face, in As, MgSi at 1.3 Å, As₂ at 2.7 Å (the cut goes through a plane of As₂, and leaves it partly filled, with As)", "AgLaOS ends, before relaxing and in one cell of its face, in Ag, S at 1.7 Å (the cut goes through a plane of Ag₂, and leaves it partly filled, with Ag)"], "other_endings": [], "bonding": "shortest distance across 2.22 Å (S–As, the film's atom first); contacts within 1.17 times their covalent radii and 0.7 Å of both atoms' shortest: S–As 2.9 per nm² at 2.22 Å, Ag–Si 5.7 per nm² at 2.47–2.82 Å, S–Mg 2.9 per nm² at 2.54 Å, Ag–As 8.6 per nm² at 2.64–2.89 Å, Ag–Mg 8.6 per nm² at 2.78–3.18 Å", "structure": {"cell_A": [[5.901, 0.0, 0.0], [0.0, 5.901, 0.0], [0.0, 0.0, 56.0]], "symbols": "As Mg Si As As Mg Si As As Mg Si As As Mg Si As As Mg Si As As Mg Si As As Mg Si As As Mg Si As As Mg Si As Ag S La O O La S Ag Ag S La O O La S Ag Ag S La O O La S Ag Ag S La O O La S Ag", "substrate_atoms": 36, "positions_from_the_learned_potential_A": [[1.15, 3.68, 7.42], [0.34, 5.65, 8.84], [2.47, 3.3, 9.12], [1.7, 1.44, 10.28], [4.2, 4.5, 10.18], [5.84, 2.93, 11.53], [2.97, 0.0, 11.65], [4.43, 1.27, 12.96], [1.45, 4.61, 12.91], [2.95, 2.95, 14.26], [0.0, 0.0, 14.26], [4.64, 4.43, 15.6], [1.26, 1.48, 15.6], [2.95, 0.0, 16.93], [0.0, 2.95, 16.93], [1.48, 4.21, 18.27], [4.43, 1.69, 18.27], [0.0, 0.0, 19.6], [2.95, 2.95, 19.6], [1.69, 1.48, 20.93], [4.21, 4.43, 20.93], [0.0, 2.95, 22.27], [2.95, 0.0, 22.27], [4.43, 1.26, 23.6], [1.48, 4.64, 23.6], [2.95, 2.95, 24.93], [0.0, 0.0, 24.93], [4.61, 4.42, 26.25], [1.3, 1.46, 26.29], [2.99, 5.9, 27.67], [0.01, 2.97, 27.55], [1.39, 4.26, 28.98], [4.56, 1.64, 28.98], [5.78, 5.79, 30.77], [2.77, 2.7, 30.15], [3.8, 4.28, 31.55], [4.85, 5.11, 48.58], [0.42, 3.63, 47.5], [3.38, 3.65, 45.85], [4.85, 5.12, 44.73], [4.85, 2.17, 44.69], [0.42, 3.64, 43.53], [3.38, 3.64, 42.02], [4.85, 5.12, 40.34], [4.85, 2.17, 40.35], [0.43, 3.64, 38.67], [3.38, 3.65, 37.17], [4.86, 5.13, 36.02], [4.86, 2.16, 36.01], [0.41, 3.64, 34.82], [3.35, 3.6, 33.62], [0.18, 2.7, 31.14], [1.9, 2.16, 48.58], [3.37, 0.68, 47.5], [0.43, 0.7, 45.85], [1.9, 2.17, 44.73], [1.9, 5.12, 44.69], [3.37, 0.69, 43.53], [0.43, 0.69, 42.02], [1.9, 2.17, 40.34], [1.9, 5.12, 40.35], [3.38, 0.69, 38.67], [0.43, 0.7, 37.17], [1.9, 2.17, 35.99], [1.88, 5.13, 36.01], [3.38, 0.68, 34.84], [0.38, 0.76, 33.09], [2.47, 0.64, 31.46]], "relaxed_positions_A": [[1.15, 3.68, 7.42], [0.34, 5.65, 8.84], [2.47, 3.3, 9.12], [1.7, 1.44, 10.28], [4.2, 4.5, 10.18], [5.84, 2.93, 11.53], [2.97, 0.0, 11.65], [4.43, 1.27, 12.96], [1.45, 4.61, 12.91], [2.95, 2.95, 14.26], [0.0, 0.0, 14.26], [4.64, 4.43, 15.6], [1.26, 1.48, 15.6], [2.95, 0.0, 16.93], [0.0, 2.95, 16.93], [1.48, 4.21, 18.27], [4.43, 1.69, 18.27], [0.0, 0.0, 19.6], [2.95, 2.95, 19.6], [1.69, 1.48, 20.93], [4.21, 4.43, 20.93], [0.0, 2.95, 22.27], [2.95, 0.0, 22.27], [4.43, 1.26, 23.6], [1.48, 4.64, 23.6], [2.95, 2.95, 24.93], [0.0, 0.0, 24.93], [4.61, 4.42, 26.25], [1.29, 1.48, 26.27], [2.99, 5.92, 27.63], [0.0, 2.98, 27.57], [1.41, 4.29, 28.95], [4.53, 1.65, 28.99], [5.78, 5.75, 30.76], [2.73, 2.72, 30.15], [3.8, 4.27, 31.57], [4.83, 5.08, 48.64], [0.4, 3.61, 47.56], [3.35, 3.62, 45.91], [4.83, 5.09, 44.78], [4.83, 2.15, 44.75], [0.4, 3.62, 43.59], [3.36, 3.62, 42.08], [4.83, 5.1, 40.4], [4.83, 2.15, 40.41], [0.4, 3.62, 38.73], [3.35, 3.62, 37.23], [4.84, 5.11, 36.07], [4.84, 2.14, 36.06], [0.38, 3.62, 34.86], [3.32, 3.59, 33.64], [0.14, 2.62, 31.25], [1.88, 2.13, 48.64], [3.35, 0.66, 47.56], [0.4, 0.67, 45.91], [1.88, 2.14, 44.78], [1.88, 5.1, 44.75], [3.35, 0.67, 43.59], [0.41, 0.67, 42.08], [1.88, 2.15, 40.4], [1.88, 5.1, 40.41], [3.35, 0.67, 38.73], [0.4, 0.67, 37.23], [1.88, 2.15, 36.02], [1.86, 5.11, 36.06], [3.36, 0.65, 34.88], [0.37, 0.66, 33.11], [2.45, 0.64, 31.44]], "largest_force_eV_per_A": 0.019}, "notes_on_the_results": {"warnings": ["MgSiAs₂'s bare levels, and so the dipole, are those of its partly filled plane, and may be far from a real surface's. So may the line-up, where the crystals hardly bond.", "In the slab of AgLaOS, the elements' potentials have shifted from the bulk's by amounts that differ by 0.37 eV, and their mean places its edges.", "AgLaOS's bare levels, and so the dipole, are those of its partly filled plane, and may be far from a real surface's. So may the line-up, where the crystals hardly bond.", "The joined cell has rearranged, moving an atom of Ag in AgLaOS by 1.6 Å, and another search could end elsewhere.", "The crystals have begun to react or mix, and the values include that. These atoms have lost at least half of their shortest bonds to their own crystal, and are bonded to the other: 1 S of AgLaOS (from Ag to As), 1 Ag of AgLaOS (from S to As) and 1 Ag of AgLaOS (from S to Si).", "Alone, the slab of AgLaOS has rearranged, moving an atom of Ag by 3.0 Å. Its bare levels are that slab's, and the work is measured against it."]}, "run_times": ["structure search with the learned potential PET-MAD and D3 (68 atoms): 162 s on 16 vCPUs (AMD EPYC).", "r²SCAN+rVV10 potentials and edges of a bulk crystal in our DFT code, 2 runs (8 atoms): 13 to 14 s each on 16 vCPUs (Intel Xeon).", "HSE06 band edges of a bulk crystal in our DFT code, 2 runs (8 atoms): 16 to 17 s each on 16 vCPUs (AMD EPYC, Intel Xeon).", "r²SCAN+rVV10 relaxation of a slab in our DFT code, 3 runs (32 to 68 atoms): 34 to 172 s each on 16 vCPUs (AMD EPYC).", "r²SCAN+rVV10 single point of a slab in our DFT code, 3 runs (32 to 68 atoms): 29 to 79 s each on 16 vCPUs (AMD EPYC)."]}